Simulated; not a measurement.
{"formula": "KHoSiS4", "space_group": "P2_1", "property": "effective masses", "method": {"name": "r²SCAN without spin–orbit coupling or phonons, as the bare bands' conductivity masses, averaged over each edge's carriers at 300 K", "program": "Our DFT code and BoltzTraP2 26.3.1", "known_error": "We have no test with 4f electrons in the core, and in our tests against HSE06 with spin–orbit coupling, r²SCAN's mean masses were 8% off for the electrons of 12 semiconductors and 13% off for the holes of nine, which were mostly too light."}, "notes": ["A carrier's mass is the harmonic mean over directions.", "The distance to the next band is the least at one k-point, among the states within 0.1 eV of the edge.", "Real 4f levels, which are left out, can lie within the gap, and then take the place of a band edge.", "Coordinates of k are in the reciprocal axes of the conventional cell.", "The remaining notes are on the crystal's structure and ground state.", "Ho is calculated as trivalent, with its 4f electrons held in the core, so their moment and levels are left out. Its PAW file is pslibrary's, regenerated with an added f projector that was set by agreement with VASP.", "The gap in r²SCAN is usually too narrow, but the 4f levels that are left out, above all Pr's and Tb's, can really lie inside a wide gap, and make the real one narrower still."], "values": {"electron_mass_mₑ": 1.4, "electron_masses_by_direction_mₑ": {"along b": 0.87, "at 3° from a": 1.1, "at 3° from the normal to the ab plane": 8.0}, "electron_density_of_states_mass_mₑ": 2.3, "effective_density_of_conduction_states_at_300_K_per_cm3": 8.8e+19, "conduction_bottom_at": "near k = (0.44, 0, −0.14)", "distance_to_the_next_conduction_band_eV": 0.38, "hole_mass_mₑ": 2.0, "hole_masses_by_direction_mₑ": {"along b": 0.99, "at 9° from [10−1]": 2.7, "at 9° from [101]": 9.1}, "hole_density_of_states_mass_mₑ": 3.7, "effective_density_of_valence_states_at_300_K_per_cm3": 1.8e+20, "valence_top_at": "near k = (0.37, 0, −0.57)", "distance_to_the_next_valence_band_eV": 0.02}, "structure": {"cell": {"a": 6.375, "b": 6.6, "c": 8.584, "beta": 107.44}, "sites": [["K", "2a", 0.2323, 0, 0.4353], ["Ho", "2a", 0.2706, 0.0216, 0.9502], ["Si", "2a", 0.2779, 0.484, 0.1739], ["S", "2a", 0.0772, 0.4282, 0.9318], ["S", "2a", 0.08, 0.4851, 0.3298], ["S", "2a", 0.4761, 0.7492, 0.2], ["S", "2a", 0.48, 0.752, 0.78]], "relaxed_in": "r²SCAN", "starting_structure": "a guess, made by putting other elements into another crystal's structure, and relaxing or resizing it with learned potentials"}, "ground_state": {"method": "r²SCAN", "program": "our DFT code", "energy_above_hull_meV_per_atom": 0, "magnetic_order_without_4f_moments": "none"}, "run_times": {"this_property": ["Our DFT code, r²SCAN single point with band energies, 6 runs (14 atoms, 30 k-points): from 16 s (bands at 275 k-points) to 59 s (bands at 320 k-points) on 16 vCPUs, summing to 3.3 min.", "Our DFT code, r²SCAN single point with band energies (14 atoms, 30 k-points, bands at 2 k-points): 19 s on 4 vCPUs (Intel Xeon).", "BoltzTraP2, band interpolation and Boltzmann transport (14 atoms, 6 bands, 683 irreducible k-points): 24 s on 4 vCPUs (Intel Xeon).", "Together these used 55 vCPU-minutes."]}}